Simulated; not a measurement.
{"series": "Clusters of 4 atoms on bare monoclinic WO₃(001)", "what_changes": "the metal", "about": "These values are gathered from the members' own records, and the series may have further members that aren't given here. A pair of members is compared in the methods that have both. The methods disagree on it if two put it in opposite orders, each by more than any stated margin, and it's otherwise too close to tell if one is within that margin. Signs are counted likewise. A percentage is null where the mean size is within the margin. Agreement between methods doesn't show that they're right.", "quantities": [{"quantity": "heaped less flat, for the whole cluster (positive if flat is lower), in eV", "methods_and_checks": ["Slab DFT in our DFT code, on the lowest flat and heaped clusters that a search with learned potentials and DFT found. Each semilocal method relaxed those, and any hybrid's or VASP's values are single points. A positive binding is a gain. One that breaks or much stretches a bond of the slab counts as reacted, and is used only where no other was found, or where most clusters react. A cluster is heaped if an atom sits on top of others, or stands over 1.2 Å above one and clearly further from the slab, so an upright one counts. Any other is called flat, and can be tilted, puckered or even three-dimensional. Either may be a saddle. This method missed our own marks against measurements. In r²SCAN+rVV10, dimers' binding on metals had a median error of 47% (0.09 eV; always guessing the measured median gives 34%), too strong in 6 of 14, with the right sign in 10 of 11 changes over 0.1 eV. Lone atoms' binding, nearly all on metals, had a median error of 26% (0.53 eV; always guessing the measured median gives 15%), too strong in 21 of 26, with the right sign in 48 of 62 changes over 0.1 eV. Whether the flat cluster of six is the lower gave the observed wetting in 50 of 59 pairs, and wrongly said 'wets' in 9 and 'does not wet' in 0, while guessing that metals alone are wetted gets 50. No nitride, silica or passivated face was among these. The search can miss a form's lowest cluster, and the slab, its mesh or a sheet's cell can be too small. A search of twice the effort from another seed, on 25 random pairs whose surface mostly stays intact, ended over 0.1 eV lower for 8 of 129 structures and as much higher for 1 (by at most 1.2 eV, or 11% of that one's binding against free atoms). It found 6 forms that the first hadn't, and missed 3. With a denser mesh (and a metal one layer thicker) or a wider sheet, the binding per atom of 12 clusters of four against free atoms moved by at most 0.09 eV (2%). Heaped less flat moved by at most 0.11 eV (10% of its mean size), but for one case whose new search missed the lowest heap, by 2.0 eV."], "members": [{"member": "Co", "note": "Its heaped form reaches 1.3 Å deeper than the flat one, into the surface or a hollow of it, and so isn't a mound on top. Its own record lists doubts.", "r²SCAN+rVV10": 0.21, "PBEsol": 0.77, "rev-vdW-DF2": 0.87, "HSE06+D3(BJ)": -0.17}, {"member": "Cu", "note": "Its flat form's atoms differ in height by 0.8 Å, so that form isn't a level layer. Its own record lists doubts.", "r²SCAN+rVV10": 0.03, "PBEsol": 0.06, "rev-vdW-DF2": 0.0, "HSE06+D3(BJ)": -0.2}, {"member": "Ir", "note": "Its own record lists doubts.", "r²SCAN+rVV10": 1.05, "PBEsol": 0.96, "rev-vdW-DF2": 0.99, "HSE06+D3(BJ)": 0.7}, {"member": "Rh", "note": "Its own record lists doubts.", "r²SCAN+rVV10": 0.2, "PBEsol": 0.2, "rev-vdW-DF2": 0.19, "HSE06+D3(BJ)": -0.34}, {"member": "Ru", "note": "Its flat form's atoms differ in height by 1.0 Å, so that form isn't a level layer. Its own record lists doubts.", "r²SCAN+rVV10": 1.03, "PBEsol": 1.29, "rev-vdW-DF2": 1.07, "HSE06+D3(BJ)": 0.85}, {"member": "W", "note": "A reacted structure lies 0.6 eV lower in r²SCAN+rVV10. Its own record lists doubts.", "r²SCAN+rVV10": 0.33, "PBEsol": 0.42, "rev-vdW-DF2": 0.3, "HSE06+D3(BJ)": 0.22}], "agreement": {"margin": 0.05, "all methods": {"on_each_member's_sign": {"agree": 3, "disagree": 3}, "on_each_pair's_order": {"agree": 10, "disagree": 2, "too_close_to_tell": 3}}, "PBEsol against r²SCAN+rVV10": {"on_each_member's_sign": {"agree": 5, "disagree": 0, "too_close_to_tell": 1}, "on_each_pair's_order": {"agree": 12, "disagree": 1, "too_close_to_tell": 2}, "mean_difference": 0.142, "mean_absolute_difference_as_percent_of_the_mean_size": 36.1, "mean_absolute_difference_in_changes_between_members_as_percent_of_their_mean_size": 53.0}, "rev-vdW-DF2 against r²SCAN+rVV10": {"on_each_member's_sign": {"agree": 5, "disagree": 0, "too_close_to_tell": 1}, "on_each_pair's_order": {"agree": 12, "disagree": 1, "too_close_to_tell": 2}, "mean_difference": 0.095, "mean_absolute_difference_as_percent_of_the_mean_size": 29.1, "mean_absolute_difference_in_changes_between_members_as_percent_of_their_mean_size": 49.7}, "HSE06+D3(BJ) against r²SCAN+rVV10": {"on_each_member's_sign": {"agree": 3, "disagree": 2, "too_close_to_tell": 1}, "on_each_pair's_order": {"agree": 11, "disagree": 1, "too_close_to_tell": 3}, "mean_difference": -0.298, "mean_absolute_difference_as_percent_of_the_mean_size": 62.8, "mean_absolute_difference_in_changes_between_members_as_percent_of_their_mean_size": 37.2}}}, {"quantity": "binding per atom, against lone adatoms, in eV", "methods_and_checks": ["Slab DFT in our DFT code, on the lowest flat and heaped clusters that a search with learned potentials and DFT found. Each semilocal method relaxed those, and any hybrid's or VASP's values are single points. A positive binding is a gain. One that breaks or much stretches a bond of the slab counts as reacted, and is used only where no other was found, or where most clusters react. A cluster is heaped if an atom sits on top of others, or stands over 1.2 Å above one and clearly further from the slab, so an upright one counts. Any other is called flat, and can be tilted, puckered or even three-dimensional. Either may be a saddle. This method missed our own marks against measurements. In r²SCAN+rVV10, dimers' binding on metals had a median error of 47% (0.09 eV; always guessing the measured median gives 34%), too strong in 6 of 14, with the right sign in 10 of 11 changes over 0.1 eV. Lone atoms' binding, nearly all on metals, had a median error of 26% (0.53 eV; always guessing the measured median gives 15%), too strong in 21 of 26, with the right sign in 48 of 62 changes over 0.1 eV. Whether the flat cluster of six is the lower gave the observed wetting in 50 of 59 pairs, and wrongly said 'wets' in 9 and 'does not wet' in 0, while guessing that metals alone are wetted gets 50. No nitride, silica or passivated face was among these. The search can miss a form's lowest cluster, and the slab, its mesh or a sheet's cell can be too small. A search of twice the effort from another seed, on 25 random pairs whose surface mostly stays intact, ended over 0.1 eV lower for 8 of 129 structures and as much higher for 1 (by at most 1.2 eV, or 11% of that one's binding against free atoms). It found 6 forms that the first hadn't, and missed 3. With a denser mesh (and a metal one layer thicker) or a wider sheet, the binding per atom of 12 clusters of four against free atoms moved by at most 0.09 eV (2%). Heaped less flat moved by at most 0.11 eV (10% of its mean size), but for one case whose new search missed the lowest heap, by 2.0 eV."], "members": [{"member": "Co", "note": "In r²SCAN+rVV10 the lone adatom has sunk into the surface, while 1 of the 4 atoms of the cluster that the energies use lies over 1.5 Å higher. So its bindings against lone adatoms include the cost of bringing those up, and don't say how atoms bind when they meet on top of the surface. Its heaped form reaches 1.3 Å deeper than the flat one, into the surface or a hollow of it, and so isn't a mound on top. Its own record lists doubts.", "r²SCAN+rVV10": -0.6, "PBEsol": -0.1, "rev-vdW-DF2": 0.07, "HSE06+D3(BJ)": -0.91}, {"member": "Cu", "note": "Its flat form's atoms differ in height by 0.8 Å, so that form isn't a level layer. Its own record lists doubts.", "r²SCAN+rVV10": -0.34, "PBEsol": -0.41, "rev-vdW-DF2": -0.39, "HSE06+D3(BJ)": -0.15}, {"member": "Ir", "note": "Its own record lists doubts.", "r²SCAN+rVV10": 1.2, "PBEsol": 1.07, "rev-vdW-DF2": 1.22, "HSE06+D3(BJ)": 1.28}, {"member": "Mo", "note": "Its own record lists doubts.", "r²SCAN+rVV10": -0.34, "PBEsol": -0.38, "rev-vdW-DF2": -0.17, "HSE06+D3(BJ)": -0.08}, {"member": "Rh", "note": "Its own record lists doubts.", "r²SCAN+rVV10": 0.18, "PBEsol": 0.54, "rev-vdW-DF2": 0.61, "HSE06+D3(BJ)": 0.11}, {"member": "Ru", "note": "Its flat form's atoms differ in height by 1.0 Å, so that form isn't a level layer. Its own record lists doubts.", "r²SCAN+rVV10": 0.77, "PBEsol": 1.07, "rev-vdW-DF2": 1.29, "HSE06+D3(BJ)": 0.56}, {"member": "W", "note": "A reacted structure lies 0.6 eV lower in r²SCAN+rVV10. Its own record lists doubts.", "r²SCAN+rVV10": -0.5, "PBEsol": -0.51, "rev-vdW-DF2": -0.26, "HSE06+D3(BJ)": -0.28}], "agreement": {"margin": 0.04, "all methods": {"on_each_member's_sign": {"agree": 6, "disagree": 1}, "on_each_pair's_order": {"agree": 15, "disagree": 5, "too_close_to_tell": 1}}, "PBEsol against r²SCAN+rVV10": {"on_each_member's_sign": {"agree": 7, "disagree": 0}, "on_each_pair's_order": {"agree": 16, "disagree": 3, "too_close_to_tell": 2}, "mean_difference": 0.13, "mean_absolute_difference_as_percent_of_the_mean_size": 35.9, "mean_absolute_difference_in_changes_between_members_as_percent_of_their_mean_size": 36.5}, "rev-vdW-DF2 against r²SCAN+rVV10": {"on_each_member's_sign": {"agree": 6, "disagree": 1}, "on_each_pair's_order": {"agree": 15, "disagree": 5, "too_close_to_tell": 1}, "mean_difference": 0.286, "mean_absolute_difference_as_percent_of_the_mean_size": 53.4, "mean_absolute_difference_in_changes_between_members_as_percent_of_their_mean_size": 40.4}, "HSE06+D3(BJ) against r²SCAN+rVV10": {"on_each_member's_sign": {"agree": 7, "disagree": 0}, "on_each_pair's_order": {"agree": 20, "disagree": 0, "too_close_to_tell": 1}, "mean_difference": 0.0229, "mean_absolute_difference_as_percent_of_the_mean_size": 34.1, "mean_absolute_difference_in_changes_between_members_as_percent_of_their_mean_size": 33.5}}}, {"quantity": "energy per atom over the bulk metal, in eV", "methods_and_checks": ["Slab DFT in our DFT code, on the lowest flat and heaped clusters that a search with learned potentials and DFT found. Each semilocal method relaxed those, and any hybrid's or VASP's values are single points. A positive binding is a gain. One that breaks or much stretches a bond of the slab counts as reacted, and is used only where no other was found, or where most clusters react. A cluster is heaped if an atom sits on top of others, or stands over 1.2 Å above one and clearly further from the slab, so an upright one counts. Any other is called flat, and can be tilted, puckered or even three-dimensional. Either may be a saddle. This method missed our own marks against measurements. In r²SCAN+rVV10, dimers' binding on metals had a median error of 47% (0.09 eV; always guessing the measured median gives 34%), too strong in 6 of 14, with the right sign in 10 of 11 changes over 0.1 eV. Lone atoms' binding, nearly all on metals, had a median error of 26% (0.53 eV; always guessing the measured median gives 15%), too strong in 21 of 26, with the right sign in 48 of 62 changes over 0.1 eV. Whether the flat cluster of six is the lower gave the observed wetting in 50 of 59 pairs, and wrongly said 'wets' in 9 and 'does not wet' in 0, while guessing that metals alone are wetted gets 50. No nitride, silica or passivated face was among these. The search can miss a form's lowest cluster, and the slab, its mesh or a sheet's cell can be too small. A search of twice the effort from another seed, on 25 random pairs whose surface mostly stays intact, ended over 0.1 eV lower for 8 of 129 structures and as much higher for 1 (by at most 1.2 eV, or 11% of that one's binding against free atoms). It found 6 forms that the first hadn't, and missed 3. With a denser mesh (and a metal one layer thicker) or a wider sheet, the binding per atom of 12 clusters of four against free atoms moved by at most 0.09 eV (2%). Heaped less flat moved by at most 0.11 eV (10% of its mean size), but for one case whose new search missed the lowest heap, by 2.0 eV."], "members": [{"member": "Co", "note": "Its heaped form reaches 1.3 Å deeper than the flat one, into the surface or a hollow of it, and so isn't a mound on top. Its own record lists doubts.", "r²SCAN+rVV10": 1.26, "PBEsol": 1.48, "rev-vdW-DF2": 1.39}, {"member": "Cu", "note": "Its flat form's atoms differ in height by 0.8 Å, so that form isn't a level layer. Its own record lists doubts.", "r²SCAN+rVV10": 0.98, "PBEsol": 0.95, "rev-vdW-DF2": 0.85}, {"member": "Ir", "note": "Its own record lists doubts.", "r²SCAN+rVV10": 2.56, "PBEsol": 2.56, "rev-vdW-DF2": 2.45}, {"member": "Mo", "note": "Its own record lists doubts.", "r²SCAN+rVV10": 1.75, "PBEsol": 1.59, "rev-vdW-DF2": 1.67}, {"member": "Rh", "note": "Its own record lists doubts.", "r²SCAN+rVV10": 2.12, "PBEsol": 2.22, "rev-vdW-DF2": 2.12}, {"member": "Ru", "note": "Its flat form's atoms differ in height by 1.0 Å, so that form isn't a level layer. Its own record lists doubts.", "r²SCAN+rVV10": 2.3, "PBEsol": 2.31, "rev-vdW-DF2": 2.27}, {"member": "W", "note": "A reacted structure lies 0.6 eV lower in r²SCAN+rVV10. Its own record lists doubts.", "r²SCAN+rVV10": 2.33, "PBEsol": 2.12, "rev-vdW-DF2": 2.14}], "agreement": {"margin": 0.04, "all methods": {"on_each_member's_sign": {"agree": 7, "disagree": 0}, "on_each_pair's_order": {"agree": 19, "disagree": 1, "too_close_to_tell": 1}}, "PBEsol against r²SCAN+rVV10": {"on_each_member's_sign": {"agree": 7, "disagree": 0}, "on_each_pair's_order": {"agree": 19, "disagree": 1, "too_close_to_tell": 1}, "mean_difference": -0.01, "mean_absolute_difference_as_percent_of_the_mean_size": 5.5, "mean_absolute_difference_in_changes_between_members_as_percent_of_their_mean_size": 24.9}, "rev-vdW-DF2 against r²SCAN+rVV10": {"on_each_member's_sign": {"agree": 7, "disagree": 0}, "on_each_pair's_order": {"agree": 19, "disagree": 0, "too_close_to_tell": 2}, "mean_difference": -0.0586, "mean_absolute_difference_as_percent_of_the_mean_size": 5.0, "mean_absolute_difference_in_changes_between_members_as_percent_of_their_mean_size": 17.5}}}]}